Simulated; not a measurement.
{"formula": "Cs3AsO3", "space_group": "P2_13", "property": "band gap", "method": {"name": "HSE06, without phonons or spin–orbit coupling, but for the values that name the coupling", "program": "dft", "known_error": "In our tests on crystals other than halides to which it gave 4 to 6 eV, HSE06 missed 14 measured band gaps by 0.4 eV on average, nearly always too narrow, and 28 edges of absorption by as much, either way."}, "notes": ["HSE06's band edges were sought on its k-mesh, at points where the ground state's bands lie at or near their edges, and where its own levels pointed to a narrower gap. So a place that symmetry doesn't fix is usually taken from those bands, and is only rough.", "Coordinates of k are in the reciprocal axes of the conventional cell."], "values": {"band_gap_eV": 4.37, "gap_type": "indirect", "valence_top_at": "R", "conduction_bottom_at": "near k = (0.45, 0, 0)", "least_direct_gap_eV": 4.51, "least_direct_gap_at": "M", "band_gap_with_spin_orbit_eV": 4.37}, "structure": {"cell": {"a": 8.908}, "sites": [["Cs", "4a", 0.018, 0.018, 0.018], ["Cs", "4a", 0.2692, 0.2692, 0.2692], ["Cs", "4a", 0.7725, 0.7725, 0.7725], ["As", "4a", 0.4972, 0.4972, 0.4972], ["O", "12b", 0.0056, 0.1976, 0.468]], "relaxed_in": "r²SCAN+rVV10", "starting_structure": "a guess, made by putting other elements into another crystal's structure, and relaxing or resizing it with learned potentials"}, "ground_state": {"method": "r²SCAN+rVV10", "program": "dft", "energy_above_hull_meV_per_atom": 0, "band_gap_eV": 3.63, "magnetic_order": "none"}, "notes_on_the_results": {"notes": ["Spin–orbit coupling doesn't change the gap in r²SCAN on this structure, and so is taken not to change HSE06's."]}, "run_times": {"this_property": ["HSE06 single point with band energies (28 atoms, 3×3×3 k-mesh, bands at 5 k-points): 36 s on 16 vCPUs (AMD EPYC).", "r²SCAN single point, 2 runs (28 atoms): 27 s (3×3×3 k-mesh) and 41 s (54 k-points) on 4 vCPUs (Intel Xeon).", "r²SCAN single point with band energies, 3 runs (28 atoms, 3×3×3 k-mesh): from 11 s (bands at 23 k-points) to 35 s (bands at 32 k-points) on 16 vCPUs, summing to 69 s.", "r²SCAN+SOC single point with band energies (28 atoms, 3×3×3 k-mesh, with a search for the band edges over many further k-points): 3.4 min on 16 vCPUs (Intel Xeon).", "Together these used 87 vCPU-minutes.", "Of these, the runs added for a study of the band edges with spin–orbit coupling (methods run: r²SCAN, r²SCAN+SOC) used 78 vCPU-minutes.", "A calculation may also rest on runs that weren't added for it."]}}